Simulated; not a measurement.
{"material": "Pm-3m ThTe(111) on C2/c SrAl₄O₇(100)", "family": "metals on semiconductors and insulators", "design": {"substrate": "SrAl4O7", "film": "ThTe", "fit": 1}, "method": "One abrupt interface between two stoichiometric slabs in vacuum, at 0 K, with the film strained to the substrate. Indices are on the axes of each space group's standard setting. Each crystal was relaxed beforehand in r²SCAN+rVV10 in VASP. The learned potential PET-MAD ranked its faces and endings, and with D3 chose the arrangement, and but for magnetic metals and some other magnets set the film's thinning and inner displacements and each slab's far face, which DFT holds as they are. r²SCAN+rVV10 in our DFT code (PAW, 480 eV, dipole correction) relaxed up to 6 Å on each side of the interface, and the same atoms of each slab alone, for up to three pairs of endings. The values are those of the pair with the highest work of separation less the cost of its two cuts, which is the potential's less what the bare slabs gain in DFT. Band edges are those of the unstrained bulk crystals in HSE06, plus any spin–orbit shift from r²SCAN in VASP, lined up by the atoms' potentials in each slab's middle, and followed to the interface along any field there.", "check_against_measurements": {"summary": "The barriers were compared with published measurements on 249 pairs, whatever face was measured and with a pair's two barriers related by its measured gap, and were 0.45 eV off for electrons and 0.53 for holes (root mean square), with the largest misses on wide gaps. Their differences between two substrates under one metal beat predicting none, though for electrons only narrowly without the gaps of over 5 eV, but those between two metals on one substrate didn't: they were 0.44 eV off against 0.38, though 70% of those measured at 0.2 eV or more had the right sign. The works were compared with those of 62 pairs, mostly from liquid drops on ceramics or glass and then raised by 28% (the median by which the solid metals' calculated surface energies exceed their liquids' measured surface tensions), and were 0.76 J/m² too high on average, most of all on nitrides, SiC and diamond, and their differences were worse than predicting none (1.04 against 0.54 J/m²). The dipole is unchecked. Where two metals' barriers were calculated to differ by 0.65 eV or more, the measured difference was typically a third of that, so a ranking of metals is the calculation's, and may not hold in real contacts. The 25 electron barriers that were calculated at 0.6 eV or less, with 1.5 eV or more for holes, were 0.5 eV too low on average. About a fifth of the library was added after this comparison: most of its magnets, ordered alloys and semimetals, every crystal of over 24 atoms, and those with Pr, Nd or a noble gas. Eleven electron barriers with those metals, seven of them Cr's, were then 0.77 eV off, or 0.43 without Cr on BN, which was 2.2 eV too low. Three more were stopped unfinished.", "properties": {"electron barrier": {"bar": "missed, with an error in a change of substrate of 0.63 eV, against a bar of 0.40 and 1.31 for predicting no change", "least_change_taken_as_resolved": "0.65 eV"}, "hole barrier": {"bar": "missed, with an error in a change of substrate of 0.80 eV, against a bar of 0.40 and 1.71 for predicting no change", "least_change_taken_as_resolved": "0.8 eV"}}, "failed": {"a barrier's change between two metals on one substrate": "an error of 0.44 eV, against a bar of 0.40 and 0.38 for predicting no change", "work of separation": "an error in a change of 1.04 J/m², against a bar of 0.45 and 0.54 for predicting no change"}}, "known_limit": "Against measurements of liquid metals on crystals with a gap, this method's works of separation did worse than predicting no change. They are those of ideal, clean faces, and can be many times the measured ones, above all on diamond, SiC and nitrides.", "warnings": ["Nothing tests how far the two crystals would react in time, or whether this interface could be grown. Other faces, endings or oxygen contents can give very different values."], "caution": "Some of these results are doubtful; see the notes after them.", "substrate": {"formula": "SrAl4O7", "space_group": "C2/c", "lattice_lengths_A": [13.008, 9.011, 5.534], "face": "(100)", "cells_in_the_ending": 1, "outer_planes_before_relaxing": "SrO, Al₂O₄ at 1.5 Å, Al₂O₂ at 2.2 Å (the cut goes through a plane of Sr₂O₂, and leaves it partly filled, with SrO)", "on_the_relaxed_bare_face": "each element's outermost atom lies at a depth of 0.0 Å for O, 0.3 Å for Sr and 1.1 Å for Al", "hse06_gap_eV": 5.59, "r2scan_rvv10_gap_without_spin_orbit_coupling_eV": 4.42, "spin_orbit_coupling_included": true, "bare_ionisation_energy_eV": 6.31, "bare_electron_affinity_eV": 0.72}, "film": {"formula": "ThTe", "space_group": "Pm-3m", "lattice_lengths_A": [3.852, 3.852, 3.852], "face": "(111)", "cells_in_the_ending": 1, "outer_planes_before_relaxing": "Th, Te at 1.1 Å, Th at 2.2 Å", "on_the_relaxed_bare_face": "each element's outermost atom lies at a depth of 0.0 Å for Th and 0.8 Å for Te", "note": "The lattice lengths are the unstrained crystal's, and the bare levels the strained film's.", "bare_work_function_eV": 2.83}, "fit": "2 cells of ThTe(111) on 1 of SrAl₄O₇(100), with [10-1] along [001], in 49.9 Å² and 96 atoms; the film is strained by +1.6% and −4.5% in the plane and +1.9% along its normal", "values": {"electron_barrier_eV": 0.79, "hole_barrier_eV": 4.8, "work_of_separation_J_per_m2": 1.79, "shortest_distance_across_A": 2.21, "interface_dipole_eV": 1.32}, "standard_errors": {}, "definitions": {"electron_barrier_eV": "The substrate's conduction edge less the Fermi level.", "hole_barrier_eV": "The Fermi level less the substrate's valence edge.", "work_of_separation_J_per_m2": "The energy to part the interface into two relaxed slabs, with the film still strained.", "shortest_distance_across_A": "The shortest distance between an atom of the substrate and one of the film.", "interface_dipole_eV": "How far joining raises the film's levels against the substrate's, from where a common vacuum level puts them."}, "search": ["the learned potential PET-MAD, with D3's dispersion, relaxed 32 placings of 2 pairs of endings, and has a work of separation of 1.74 J/m² for this one", "SrAl₄O₇ ends, before relaxing and in one cell of its face, in SrO, Al₂O₄ at 1.5 Å, Al₂O₂ at 2.2 Å (the cut goes through a plane of Sr₂O₂, and leaves it partly filled, with SrO)", "ThTe ends, before relaxing and in one cell of its face, in Th, Te at 1.1 Å, Th at 2.2 Å"], "other_endings": ["in the same DFT with ThTe ending in Te, Th at 1.1 Å, Te at 2.2 Å, which ranks 0.90 J/m² behind: electron barrier 0.14 eV, hole barrier 5.45 eV, dipole +3.18 eV and work of separation 0.90 J/m², with a bare work function of 4.04 eV for ThTe and Th–O nearest across (its joined cell's furthest atom, of Al, moved 0.74 Å; less sure, for a field in a slab)"], "bonding": "shortest distance across 2.21 Å (Th–O, the film's atom first); contacts within 1.17 times their covalent radii and 0.7 Å of both atoms' shortest: Th–O 8.0 per nm² at 2.21–2.62 Å, Te–Sr 4.0 per nm² at 3.31–3.63 Å", "structure": {"cell_A": [[5.534, 0.0, 0.0], [0.0, 9.011, 0.0], [0.0, 0.0, 46.08]], "symbols": "Sr O O O Al Al O O Al Al O O O O Al Al O O Al Al O O Sr Sr O O O O Al Al O O Al Al O O O O Al Al O O Al Al O O Sr Sr O O O O Al Al O O Al Al O O O O Al Al O O Al Al O O Sr O Te Th Te Th Te Th Te Th Te Th Te Th Te Th Te Th Te Th Te Th Te Th Te Th", "substrate_atoms": 72, "positions_from_the_learned_potential_A": [[4.38, 6.59, 7.22], [3.36, 8.81, 6.93], [0.37, 4.99, 8.05], [3.28, 4.5, 7.89], [2.05, 8.6, 8.19], [4.4, 0.75, 8.03], [2.35, 6.95, 8.53], [5.16, 2.24, 7.9], [1.94, 5.26, 8.67], [4.73, 3.77, 8.51], [0.23, 8.62, 8.64], [2.95, 0.81, 9.1], [1.82, 4.8, 10.38], [4.58, 3.91, 10.34], [0.21, 8.2, 10.53], [2.98, 0.79, 10.83], [5.22, 6.61, 11.0], [2.55, 2.28, 11.55], [0.23, 4.98, 11.2], [3.04, 3.9, 11.28], [1.74, 8.63, 11.25], [4.57, 0.25, 11.28], [0.55, 1.71, 12.77], [3.32, 7.3, 12.77], [0.55, 4.28, 12.77], [3.32, 4.73, 12.77], [2.1, 0.35, 14.26], [4.87, 8.66, 14.26], [3.67, 3.97, 14.29], [0.91, 5.04, 14.29], [4.22, 2.34, 14.33], [1.45, 6.68, 14.33], [3.67, 0.78, 14.87], [0.91, 8.23, 14.87], [2.08, 4.0, 15.15], [4.85, 5.01, 15.15], [3.58, 0.5, 16.64], [0.81, 8.51, 16.64], [1.99, 3.72, 16.92], [4.76, 5.29, 16.92], [1.45, 2.17, 17.45], [4.22, 6.84, 17.45], [1.99, 0.54, 17.5], [4.76, 8.47, 17.5], [3.56, 4.16, 17.53], [0.8, 4.86, 17.53], [2.35, 6.22, 19.02], [5.12, 2.79, 19.02], [2.35, 8.78, 19.02], [5.12, 0.23, 19.02], [3.9, 4.89, 20.53], [1.12, 4.14, 20.53], [5.51, 8.47, 20.53], [2.75, 0.56, 20.51], [0.51, 6.85, 20.69], [3.27, 2.18, 20.6], [5.47, 5.28, 21.16], [2.71, 3.73, 21.11], [3.92, 8.55, 21.41], [1.17, 0.51, 21.43], [5.38, 4.96, 22.94], [2.6, 3.9, 22.88], [3.8, 8.16, 23.13], [1.09, 0.79, 23.17], [3.25, 6.62, 23.63], [0.48, 2.28, 23.89], [3.77, 4.93, 23.86], [1.05, 3.95, 23.79], [5.35, 8.74, 23.81], [2.67, 0.35, 23.87], [1.24, 7.18, 25.13], [1.62, 4.81, 25.19], [0.39, 6.03, 39.15], [3.15, 7.5, 38.01], [0.39, 9.01, 36.83], [0.39, 5.98, 35.83], [3.16, 7.49, 34.69], [0.39, 8.97, 33.57], [0.39, 5.97, 32.44], [3.16, 7.46, 31.41], [0.41, 8.94, 30.26], [0.33, 5.98, 29.18], [3.86, 7.75, 27.12], [4.26, 1.52, 25.35], [3.16, 1.52, 39.15], [0.39, 2.99, 38.01], [3.16, 4.5, 36.83], [3.16, 1.48, 35.83], [0.39, 2.98, 34.69], [3.16, 4.47, 33.57], [3.16, 1.46, 32.44], [0.37, 2.95, 31.29], [3.12, 4.47, 30.17], [3.14, 1.32, 29.09], [0.2, 2.88, 27.84], [2.91, 4.36, 26.95]], "relaxed_positions_A": [[4.38, 6.59, 7.22], [3.36, 8.81, 6.93], [0.37, 4.99, 8.05], [3.28, 4.5, 7.89], [2.05, 8.6, 8.19], [4.4, 0.75, 8.03], [2.35, 6.95, 8.53], [5.16, 2.24, 7.9], [1.94, 5.26, 8.67], [4.73, 3.77, 8.51], [0.23, 8.62, 8.64], [2.95, 0.81, 9.1], [1.82, 4.8, 10.38], [4.58, 3.91, 10.34], [0.21, 8.2, 10.53], [2.98, 0.79, 10.83], [5.22, 6.61, 11.0], [2.55, 2.28, 11.55], [0.23, 4.98, 11.2], [3.04, 3.9, 11.28], [1.74, 8.63, 11.25], [4.57, 0.25, 11.28], [0.55, 1.71, 12.77], [3.32, 7.3, 12.77], [0.55, 4.28, 12.77], [3.32, 4.73, 12.77], [2.1, 0.35, 14.26], [4.87, 8.66, 14.26], [3.67, 3.97, 14.29], [0.91, 5.04, 14.29], [4.22, 2.34, 14.33], [1.45, 6.68, 14.33], [3.67, 0.78, 14.87], [0.91, 8.23, 14.87], [2.08, 4.0, 15.15], [4.85, 5.01, 15.15], [3.58, 0.5, 16.64], [0.81, 8.51, 16.64], [1.99, 3.72, 16.92], [4.76, 5.29, 16.92], [1.45, 2.17, 17.45], [4.22, 6.84, 17.45], [1.99, 0.54, 17.5], [4.76, 8.47, 17.5], [3.56, 4.16, 17.53], [0.8, 4.86, 17.53], [2.35, 6.22, 19.02], [5.12, 2.79, 19.02], [2.35, 8.78, 19.02], [5.12, 0.23, 19.02], [3.91, 4.86, 20.47], [1.14, 4.17, 20.46], [5.51, 8.48, 20.54], [2.75, 0.55, 20.52], [0.49, 6.84, 20.62], [3.25, 2.18, 20.54], [5.48, 5.28, 21.13], [2.71, 3.73, 21.09], [3.93, 8.54, 21.4], [1.18, 0.48, 21.44], [5.38, 4.94, 22.89], [2.58, 3.92, 22.84], [3.8, 8.14, 23.13], [1.11, 0.75, 23.2], [3.21, 6.59, 23.57], [0.45, 2.24, 23.83], [3.77, 4.91, 23.86], [1.03, 3.91, 23.75], [5.36, 8.67, 23.8], [2.7, 0.34, 23.87], [1.19, 7.09, 25.16], [1.58, 4.72, 25.18], [0.22, 6.02, 39.19], [2.98, 7.49, 38.04], [0.22, 8.99, 36.87], [0.22, 5.97, 35.86], [2.99, 7.47, 34.73], [0.22, 8.96, 33.61], [0.22, 5.96, 32.48], [3.0, 7.47, 31.38], [0.24, 8.96, 30.28], [0.2, 6.0, 29.18], [3.76, 7.66, 27.17], [4.39, 1.42, 25.48], [2.99, 1.51, 39.19], [0.22, 2.98, 38.04], [2.99, 4.49, 36.87], [2.99, 1.47, 35.86], [0.22, 2.97, 34.73], [2.99, 4.45, 33.61], [2.99, 1.45, 32.48], [0.2, 2.94, 31.28], [2.97, 4.47, 30.19], [2.94, 1.35, 29.04], [0.17, 2.94, 27.98], [2.9, 4.28, 26.89]], "largest_force_eV_per_A": 0.015}, "notes_on_the_results": {"warnings": ["The slab of SrAl₄O₇ carries a field, by which its levels are put 0.13 eV lower at the interface than in its middle. The values are less sure for that.", "SrAl₄O₇'s bare levels, and so the dipole, are those of its partly filled plane, and may be far from a real surface's. So may the line-up, where the crystals hardly bond.", "The joined cell has rearranged, moving an atom of Th in ThTe by 2.4 Å, and another search could end elsewhere.", "The crystals have begun to react or mix, and the values include that. These atoms have lost at least half of their shortest bonds to their own crystal, and are bonded to the other: 1 Th of ThTe (from Te to O)."]}, "run_times": ["structure search with the learned potential PET-MAD and D3 (96 atoms): 356 s on 16 vCPUs (AMD EPYC).", "r²SCAN+rVV10 potentials and edges of a bulk crystal in our DFT code (24 atoms): 6 s on 16 vCPUs (AMD EPYC).", "HSE06 band edges of a bulk crystal in our DFT code (24 atoms): 15 s on 16 vCPUs (AMD EPYC).", "r²SCAN+rVV10 relaxation of a slab in our DFT code, 5 runs (24 to 96 atoms): 35 to 332 s each on 16 vCPUs (AMD EPYC, Intel Xeon).", "r²SCAN+rVV10 single point of a slab in our DFT code, 5 runs (24 to 96 atoms): 34 to 206 s each on 16 vCPUs (AMD EPYC)."]}